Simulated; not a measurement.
{"subject": "Diffusion of Cu along the Σ7 (321)[-111] symmetric tilt boundary of Ir (fcc)", "series": ["Solutes and the host's own atoms diffusing along the Σ7 (321)[-111] symmetric tilt boundary of Ir (fcc), in which the moving element changes", "Diffusion of Cu along grain boundaries of Ir (fcc), in which the boundary changes", "Diffusion of Cu along the Σ7 (321)[-111] symmetric tilt boundary of metals, in which the host changes"], "method": "Plane-wave PAW r²SCAN, at a cutoff of 570 eV, with no spin–orbit coupling, zero-point energy, tunnelling or entropy. The periodic cell has 144 sites and one defect, 8.6 Å from its images. Its size is fixed, as are the atoms at its second boundary, 12.6 Å away. The perfect crystal's cell has 108 sites, and meshes that are about as dense. A learned potential proposed the defect's forms and the hops between them, some of several atoms at once, within about 4.5 Å of the boundary. An optimiser of ours then relaxed on r²SCAN's forces the forms that might be lowest, and the forms and saddles of the lowest routes, aiming at 0.03 eV/Å, on 5 k-points and with a Gaussian smearing of 0.25 eV. Those runs had no spin. It passed by those of the host's hops that the potential, corrected by the case's DFT results, put about 0.3 eV or more under their route's top. Hops in which atoms pass from site to site in a ring round the cell were left out. Each relaxed hop was traced from end to end, in steps that move no atom by more than about 1 Å, so a short one may have no points but its ends and its top. No frequencies were calculated. Each energy is a single point on 29 k-points, with a search for lower electronic states, extrapolated from a smearing of 0.15 eV. There the program solves a few k-points and interpolates to the rest, and the search's trials take a coarser mesh. The other methods are such single points on r²SCAN's deciding structures, on 29 k-points, scaled to their own volume of Ir: PBEsol (360 eV, lengths × 0.9959) and RPBE (360 eV, lengths × 1.011). Lengths, charges and moments are r²SCAN's. A route is a chain of hops that carries Cu on without end, at least partly along the named direction, and its migration barrier is its highest point over that defect's lowest form. A guest and its vacancy or extra atom travel together, within about half the cell's width, so routes on which they part are left out. Each activation energy counts from the lowest state in its own cell, so where the boundary binds the mover it can have a higher one than the crystal and still carry more. An activation energy adds the cost of forming that defect from the lowest state of Cu in the same cell, with the host's atoms taken from or given to the perfect crystal.", "known_errors": "In random cases without a gap, a second search, twice as hard and on another potential, changed the easiest direction's value by 0.03 eV on average (2% of the mean value), and by over 0.1 eV in 4 of 32, and the other direction's by 0.02 eV on average (1% of the mean value), and by over 0.1 eV in 3 of 32. In tests, mostly of metals' grain boundaries, a new search in a cell of about twice the area changed the easiest direction's value by 0.15 eV on average (8% of the mean value), and by over 0.1 eV in 7 of 12, and the other direction's by 0.13 eV on average (6% of the mean value), and by over 0.1 eV in 3 of 11. One ordered boundary or interface at 0 K isn't a real one, which is more disordered and has many routes.", "lab_check": "This sort missed its lab check, of activation energies in metals. Differences between guests in one metal were off by 0.41 eV, or 148% of their measured size. Differences between metals' self-diffusion were off by 0.50 eV, or 54% of their measured size. Most guests' measurements are of the triple product, which includes segregation, and were compared with the route's top over the guest in the perfect crystal. The median of three of our higher-energy boundaries stood for a polycrystal. Each was taken in its easiest direction, though a real polycrystal needs the harder ones too.", "clean_boundary": {"method": "r²SCAN", "crystal": "fcc", "sigma": 7, "disorientation_deg": 38.21, "energy_J_m2": 1.521, "excess_volume_A": 0.28, "work_of_separation_J_m2": 4.77, "roomiest_hole_radius_A": 2.17, "roomiest_hole_radius_in_the_bulk_A": 1.92, "repeat_in_coincidence_cells": 1, "found_by": "A search of 1,725 trials on interatomic potentials, ranked by the learned PET-MAD, varied the grains' slide, the boundary's number of atoms and its repeat, at the crystal's composition. r²SCAN relaxed the lowest candidates, and this is the lowest of those that ended soundly, or the simplest that ties with it."}, "in_the_perfect_crystal": [{"defect": "Cu on a site", "searched": {"PET-MAD": {"starts": 5, "forms": 1}, "r²SCAN": {"forms": 1}}, "forms": [{"form": "A", "Cu": {"neighbours_A": {"Ir": [2.71, 2.71, 2.71, 2.71, 2.71, 2.71, 2.72, 2.72, 2.72, 2.72, 2.72, 2.72]}, "next_atom_beyond_those_A": 3.83, "Voronoi_volume_A3": 14.2, "from_the_nearest_Ir_site_A": 0.0, "Bader_charge_e": 0.39}, "over_the_lowest_form_eV": {"r²SCAN": 0.0}}], "lowest_form_over_the_lowest_state_of_Cu_here_eV": {"r²SCAN": 0.0, "PBEsol": 0.0, "RPBE": 0.0}}, {"defect": "Cu in place of Ir, with one Ir vacancy", "searched": {"PET-MAD": {"starts": 20, "forms": 4, "paths": 6}, "r²SCAN": {"forms": 3, "paths": 2}}, "forms": [{"form": "A", "Cu": {"neighbours_A": {"Ir": [2.71, 2.71, 2.71, 2.71, 2.71, 2.72, 2.72, 2.72, 2.72, 2.72, 2.73, 2.73]}, "next_atom_beyond_those_A": 3.83, "Voronoi_volume_A3": 14.2, "from_the_nearest_Ir_site_A": 0.01, "Bader_charge_e": 0.39}, "emptiest_Ir_site_before_it_was_emptied": {"neighbours_A": {"Ir": [2.72, 2.72, 2.72, 2.72, 2.72, 2.72, 2.72, 2.72, 2.72, 2.72, 2.72, 2.72]}, "next_atom_beyond_those_A": 3.84, "Voronoi_volume_A3": 14.2}, "nearest_atom_to_that_site_now_A": 2.67, "Cu_to_that_A": 4.7, "over_the_lowest_form_eV": {"r²SCAN": 0.0}}, {"form": "B", "Cu": {"neighbours_A": {"Ir": [2.67, 2.67, 2.67, 2.67, 2.69, 2.69, 2.75, 2.75, 2.75, 2.75, 2.8]}, "next_atom_beyond_those_A": 3.74, "Voronoi_volume_A3": 15.4, "from_the_nearest_Ir_site_A": 0.09, "Bader_charge_e": 0.38}, "emptiest_Ir_site_before_it_was_emptied": {"neighbours_A": {"Ir": [2.72, 2.72, 2.72, 2.72, 2.72, 2.72, 2.72, 2.72, 2.72, 2.72, 2.72, 2.72]}, "next_atom_beyond_those_A": 3.84, "Voronoi_volume_A3": 14.2}, "nearest_atom_to_that_site_now_A": 2.63, "Cu_to_that_A": 2.63, "over_the_lowest_form_eV": {"r²SCAN": 0.06}}], "lowest_form_over_the_lowest_state_of_Cu_here_eV": {"r²SCAN": 1.66, "PBEsol": 1.9, "RPBE": 1.57}, "main_hops": [{"hop": 1, "between_forms": ["B", "B"], "atoms_that_move_A": [["Cu", 2.54]], "Cu_at_the_top": {"neighbours_A": {"Ir": [2.43, 2.43, 2.43, 2.43]}, "next_atom_beyond_those_A": 2.98, "Voronoi_volume_A3": 17.5, "Bader_charge_e": 0.39}, "top_over_its_two_ends_eV": {"r²SCAN": [0.8, 0.8]}, "top_over_the_lowest_form_eV": {"r²SCAN": 0.86}}, {"hop": 2, "between_forms": ["B", "B"], "atoms_that_move_A": [["Ir", 2.68]], "Ir_at_the_top": {"neighbours_A": {"Cu": [2.42], "Ir": [2.45, 2.5, 2.55, 2.78, 2.78, 3.09, 3.09]}, "next_atom_beyond_those_A": 3.49, "Voronoi_volume_A3": 17.7, "Bader_charge_e": 0.03}, "top_over_its_two_ends_eV": {"r²SCAN": [2.3, 2.3]}, "top_over_the_lowest_form_eV": {"r²SCAN": 2.36}}], "lowest_route_in_any_direction": {"hops_in_a_repeat": 4, "repeat_A": 2.72, "highest_hop": 2, "migration_barrier_eV": {"r²SCAN": 2.36, "PBEsol": 2.46, "RPBE": 2.24}}}, {"defect": "Cu as an interstitial, or on a site beside an interstitial Ir atom", "not_calculated": "The learned potential put this defect's forms, and any routes that it found, over 1 eV above another's."}], "at_the_boundary": [{"defect": "Cu on a site", "searched": {"PET-MAD": {"starts": 24, "forms": 8}, "r²SCAN": {"forms": 6}}, "forms": [{"form": "A", "Cu": {"height_A": 3.46, "neighbours_A": {"Ir": [2.71, 2.71, 2.71, 2.71, 2.71, 2.72, 2.72, 2.72, 2.74, 2.75, 2.76, 2.79]}, "next_atom_beyond_those_A": 3.68, "Voronoi_volume_A3": 14.4, "from_the_nearest_Ir_site_A": 0.01, "Bader_charge_e": 0.39}, "over_the_lowest_form_eV": {"r²SCAN": 0.0}}, {"form": "B", "Cu": {"height_A": 1.44, "neighbours_A": {"Ir": [2.55, 2.64, 2.64, 2.64, 2.69, 2.72, 2.73, 2.76, 2.79, 2.92, 2.93]}, "next_atom_beyond_those_A": 3.67, "Voronoi_volume_A3": 15.1, "from_the_nearest_Ir_site_A": 0.06, "Bader_charge_e": 0.34}, "over_the_lowest_form_eV": {"r²SCAN": 0.03}}, {"form": "C", "Cu": {"height_A": 2.48, "neighbours_A": {"Ir": [2.61, 2.63, 2.66, 2.66, 2.7, 2.7, 2.71, 2.72, 2.73, 2.73, 2.75]}, "next_atom_beyond_those_A": 3.57, "Voronoi_volume_A3": 14.6, "from_the_nearest_Ir_site_A": 0.03, "Bader_charge_e": 0.37}, "over_the_lowest_form_eV": {"r²SCAN": 0.05}}], "lowest_form_over_the_lowest_state_of_Cu_here_eV": {"r²SCAN": 0.0, "PBEsol": 0.0, "RPBE": 0.0}}, {"defect": "Cu in place of Ir, with one Ir vacancy", "searched": {"PET-MAD": {"starts": 289, "forms": 299, "paths": 1277}, "r²SCAN": {"forms": 40, "paths": 20, "further_tops_looked_at": 23}}, "forms": [{"form": "A", "Cu": {"height_A": 0.57, "neighbours_A": {"Ir": [2.48, 2.52, 2.64, 2.69, 2.8, 2.82, 2.87, 3.05, 3.07]}, "next_atom_beyond_those_A": 3.42, "Voronoi_volume_A3": 17.5, "from_the_nearest_Ir_site_A": 0.78, "Bader_charge_e": 0.37}, "emptiest_Ir_site_before_it_was_emptied": {"height_A": 0.54, "neighbours_A": {"Ir": [2.52, 2.55, 2.58, 2.6, 2.63, 2.64, 2.66, 2.68, 2.73]}, "next_atom_beyond_those_A": 3.5, "Voronoi_volume_A3": 14.7}, "nearest_atom_to_that_site_now_A": 1.94, "Cu_to_that_A": 1.94, "over_the_lowest_form_eV": {"r²SCAN": 0.0}}, {"form": "B", "Cu": {"height_A": 1.46, "neighbours_A": {"Ir": [2.55, 2.61, 2.63, 2.66, 2.67, 2.7, 2.71, 2.74, 2.76, 2.95]}, "next_atom_beyond_those_A": 3.68, "Voronoi_volume_A3": 16.2, "from_the_nearest_Ir_site_A": 0.09, "Bader_charge_e": 0.34}, "emptiest_Ir_site_before_it_was_emptied": {"height_A": 0.89, "neighbours_A": {"Ir": [2.52, 2.55, 2.64, 2.64, 2.64, 2.72, 2.79, 2.8, 2.93, 2.95]}, "next_atom_beyond_those_A": 3.29, "Voronoi_volume_A3": 15.6}, "nearest_atom_to_that_site_now_A": 2.39, "Cu_to_that_A": 2.86, "over_the_lowest_form_eV": {"r²SCAN": 0.02}}, {"form": "C", "Cu": {"height_A": 0.53, "neighbours_A": {"Ir": [2.5, 2.55, 2.55, 2.59, 2.6, 2.66, 2.7, 2.89, 3.12]}, "next_atom_beyond_those_A": 3.48, "Voronoi_volume_A3": 16.5, "from_the_nearest_Ir_site_A": 0.34, "Bader_charge_e": 0.32}, "emptiest_Ir_site_before_it_was_emptied": {"height_A": 0.89, "neighbours_A": {"Ir": [2.52, 2.55, 2.64, 2.64, 2.64, 2.72, 2.79, 2.8, 2.93, 2.95]}, "next_atom_beyond_those_A": 3.29, "Voronoi_volume_A3": 15.6}, "nearest_atom_to_that_site_now_A": 2.32, "Cu_to_that_A": 2.32, "over_the_lowest_form_eV": {"r²SCAN": 0.04}}, {"form": "D", "Cu": {"height_A": 0.81, "neighbours_A": {"Ir": [2.55, 2.56, 2.63, 2.64, 2.65, 2.69, 2.93, 3.06, 3.17]}, "next_atom_beyond_those_A": 3.25, "Voronoi_volume_A3": 17.3, "from_the_nearest_Ir_site_A": 0.2, "Bader_charge_e": 0.35}, "emptiest_Ir_site_before_it_was_emptied": {"height_A": 0.54, "neighbours_A": {"Ir": [2.52, 2.55, 2.58, 2.6, 2.63, 2.64, 2.66, 2.68, 2.73]}, "next_atom_beyond_those_A": 3.5, "Voronoi_volume_A3": 14.7}, "nearest_atom_to_that_site_now_A": 2.31, "Cu_to_that_A": 2.36, "over_the_lowest_form_eV": {"r²SCAN": 0.06}}, {"form": "E", "Cu": {"height_A": 1.22, "neighbours_A": {"Ir": [2.63, 2.64, 2.68, 2.71, 2.74, 2.75, 2.8, 2.84, 2.89, 2.98]}, "next_atom_beyond_those_A": 3.63, "Voronoi_volume_A3": 17.2, "from_the_nearest_Ir_site_A": 0.24, "Bader_charge_e": 0.34}, "emptiest_Ir_site_before_it_was_emptied": {"height_A": 0.54, "neighbours_A": {"Ir": [2.52, 2.55, 2.58, 2.6, 2.63, 2.64, 2.66, 2.68, 2.73]}, "next_atom_beyond_those_A": 3.5, "Voronoi_volume_A3": 14.7}, "nearest_atom_to_that_site_now_A": 2.27, "Cu_to_that_A": 2.36, "over_the_lowest_form_eV": {"r²SCAN": 0.15}}, {"form": "F", "Cu": {"height_A": 1.41, "neighbours_A": {"Ir": [2.56, 2.59, 2.62, 2.65, 2.67, 2.75, 2.79, 2.8, 2.82, 3.0]}, "next_atom_beyond_those_A": 3.5, "Voronoi_volume_A3": 16.2, "from_the_nearest_Ir_site_A": 0.07, "Bader_charge_e": 0.34}, "emptiest_Ir_site_before_it_was_emptied": {"height_A": 0.89, "neighbours_A": {"Ir": [2.52, 2.55, 2.64, 2.64, 2.64, 2.72, 2.79, 2.8, 2.93, 2.95]}, "next_atom_beyond_those_A": 3.29, "Voronoi_volume_A3": 15.6}, "nearest_atom_to_that_site_now_A": 2.39, "Cu_to_that_A": 2.69, "over_the_lowest_form_eV": {"r²SCAN": 0.23}}, {"form": "G", "Cu": {"height_A": 0.52, "neighbours_A": {"Ir": [2.47, 2.54, 2.56, 2.59, 2.6, 2.6, 2.63, 2.66, 2.72]}, "next_atom_beyond_those_A": 3.47, "Voronoi_volume_A3": 14.2, "from_the_nearest_Ir_site_A": 0.06, "Bader_charge_e": 0.28}, "emptiest_Ir_site_before_it_was_emptied": {"height_A": 0.54, "neighbours_A": {"Ir": [2.52, 2.55, 2.58, 2.6, 2.63, 2.64, 2.66, 2.68, 2.73]}, "next_atom_beyond_those_A": 3.5, "Voronoi_volume_A3": 14.7}, "nearest_atom_to_that_site_now_A": 2.27, "Cu_to_that_A": 3.55, "over_the_lowest_form_eV": {"r²SCAN": 0.27}}, {"form": "H", "Cu": {"height_A": 0.95, "neighbours_A": {"Ir": [2.5, 2.54, 2.61, 2.61, 2.63, 2.7, 2.86, 2.89, 2.94]}, "next_atom_beyond_those_A": 3.32, "Voronoi_volume_A3": 16.7, "from_the_nearest_Ir_site_A": 0.07, "Bader_charge_e": 0.35}, "emptiest_Ir_site_before_it_was_emptied": {"height_A": 1.4, "neighbours_A": {"Ir": [2.58, 2.66, 2.66, 2.69, 2.72, 2.72, 2.75, 2.77, 2.77, 2.79, 2.95]}, "next_atom_beyond_those_A": 3.64, "Voronoi_volume_A3": 15.2}, "nearest_atom_to_that_site_now_A": 2.45, "Cu_to_that_A": 2.68, "over_the_lowest_form_eV": {"r²SCAN": 0.38}}, {"form": "I", "Cu": {"height_A": 0.45, "neighbours_A": {"Ir": [2.5, 2.52, 2.55, 2.57, 2.58, 2.59, 2.64, 2.67, 2.93]}, "next_atom_beyond_those_A": 3.26, "Voronoi_volume_A3": 14.5, "from_the_nearest_Ir_site_A": 0.2, "Bader_charge_e": 0.29}, "emptiest_Ir_site_before_it_was_emptied": {"height_A": 1.4, "neighbours_A": {"Ir": [2.58, 2.66, 2.66, 2.69, 2.72, 2.72, 2.75, 2.77, 2.77, 2.79, 2.95]}, "next_atom_beyond_those_A": 3.64, "Voronoi_volume_A3": 15.2}, "nearest_atom_to_that_site_now_A": 1.56, "Cu_to_that_A": 2.63, "host_atoms_well_off_their_sites": 2, "over_the_lowest_form_eV": {"r²SCAN": 1.12}}], "lowest_form_over_the_lowest_state_of_Cu_here_eV": {"r²SCAN": 1.32, "PBEsol": 1.37, "RPBE": 1.15}, "main_hops": [{"hop": 1, "between_forms": ["H", "F"], "atoms_that_move_A": [["Cu", 2.66]], "Cu_at_the_top": {"height_A": 0.93, "neighbours_A": {"Ir": [2.39, 2.45, 2.46, 2.56]}, "next_atom_beyond_those_A": 2.95, "Voronoi_volume_A3": 18.4, "Bader_charge_e": 0.37}, "top_over_its_two_ends_eV": {"r²SCAN": [0.48, 0.64]}, "top_over_the_lowest_form_eV": {"r²SCAN": 0.86}}, {"hop": 2, "between_forms": ["H", "D"], "atoms_that_move_A": [["Ir", 2.49]], "Ir_at_the_top": {"height_A": 0.46, "neighbours_A": {"Cu": [2.46], "Ir": [2.58, 2.59, 2.65, 2.66, 2.73, 2.98, 3.09, 3.12]}, "next_atom_beyond_those_A": 3.41, "Voronoi_volume_A3": 17.3, "Bader_charge_e": -0.06}, "top_over_its_two_ends_eV": {"r²SCAN": [0.9, 1.23]}, "top_over_the_lowest_form_eV": {"r²SCAN": 1.29}}, {"hop": 3, "between_forms": ["B", "E"], "atoms_that_move_A": [["Ir", 2.61]], "Ir_at_the_top": {"height_A": 0.37, "neighbours_A": {"Cu": [2.38], "Ir": [2.52, 2.58, 2.82, 2.85]}, "next_atom_beyond_those_A": 3.14, "Voronoi_volume_A3": 18.5, "Bader_charge_e": -0.04}, "top_over_its_two_ends_eV": {"r²SCAN": [1.28, 1.15]}, "top_over_the_lowest_form_eV": {"r²SCAN": 1.3}}, {"hop": 4, "between_forms": ["I", "G"], "atoms_that_move_A": [["Ir", 1.51]], "Ir_at_the_top": {"height_A": 0.52, "neighbours_A": {"Cu": [2.48], "Ir": [2.49, 2.55, 2.56, 2.68, 2.82]}, "next_atom_beyond_those_A": 3.18, "Voronoi_volume_A3": 17.5, "Bader_charge_e": -0.01}, "top_over_its_two_ends_eV": {"r²SCAN": [0.26, 1.1]}, "top_over_the_lowest_form_eV": {"r²SCAN": 1.38}}], "lowest_route_along_[-111]": {"hops_in_a_repeat": 16, "repeat_A": {"[-111]": 6.66, "[1-45]": 0.0}, "highest_hop": 3, "migration_barrier_eV": {"r²SCAN": 1.3, "PBEsol": 1.27, "RPBE": 1.25}}, "lowest_route_along_[1-45]": {"hops_in_a_repeat": 10, "repeat_A": {"[-111]": 2.22, "[1-45]": 4.15}, "highest_hop": 4, "migration_barrier_eV": {"r²SCAN": 1.38, "PBEsol": 1.34, "RPBE": 1.32}}}, {"defect": "Cu as an interstitial, or on a site beside an interstitial Ir atom", "searched": {"PET-MAD": {"starts": 170, "forms": 43, "paths": 1267}, "r²SCAN": {"forms": 9, "paths": 9, "further_tops_looked_at": 11}}, "forms": [{"form": "A", "Cu": {"height_A": 0.49, "neighbours_A": {"Ir": [2.36, 2.37, 2.41, 2.41, 2.41, 2.46, 2.57, 2.58, 2.65]}, "next_atom_beyond_those_A": 3.31, "Voronoi_volume_A3": 11.9, "from_the_nearest_Ir_site_A": 2.1, "Bader_charge_e": 0.24}, "over_the_lowest_form_eV": {"r²SCAN": 0.0}}, {"form": "B", "Cu": {"height_A": 1.18, "neighbours_A": {"Ir": [2.44, 2.44, 2.55, 2.57, 2.58, 2.58, 2.74, 2.76, 2.77, 2.88]}, "next_atom_beyond_those_A": 3.5, "Voronoi_volume_A3": 14.2, "from_the_nearest_Ir_site_A": 0.46, "Bader_charge_e": 0.33}, "Ir_atom_farthest_off_a_site": {"height_A": 0.49, "neighbours_A": {"Ir": [2.42, 2.43, 2.47, 2.51, 2.52, 2.55, 2.55, 2.7], "Cu": [2.44]}, "next_atom_beyond_those_A": 3.25, "Voronoi_volume_A3": 12.5, "from_the_nearest_Ir_site_A": 2.02}, "Cu_to_that_A": 2.44, "host_atoms_well_off_their_sites": 1, "over_the_lowest_form_eV": {"r²SCAN": 1.08}}, {"form": "C", "Cu": {"height_A": 0.49, "neighbours_A": {"Ir": [2.58, 2.58, 2.59, 2.62, 2.69, 2.69, 2.7, 2.71, 2.81, 2.9]}, "next_atom_beyond_those_A": 3.3, "Voronoi_volume_A3": 15.1, "from_the_nearest_Ir_site_A": 0.16, "Bader_charge_e": 0.32}, "Ir_atom_farthest_off_a_site": {"height_A": 0.43, "neighbours_A": {"Ir": [2.39, 2.47, 2.47, 2.47, 2.48, 2.49, 2.61, 2.68], "Cu": [2.59]}, "next_atom_beyond_those_A": 3.32, "Voronoi_volume_A3": 12.7, "from_the_nearest_Ir_site_A": 2.02}, "Cu_to_that_A": 2.59, "host_atoms_well_off_their_sites": 1, "over_the_lowest_form_eV": {"r²SCAN": 1.37}}, {"form": "D", "Cu": {"height_A": 1.4, "neighbours_A": {"Ir": [2.38, 2.39, 2.45, 2.46, 2.46, 2.53, 2.6, 2.62, 2.77, 2.88]}, "next_atom_beyond_those_A": 3.47, "Voronoi_volume_A3": 12.5, "from_the_nearest_Ir_site_A": 0.74, "Bader_charge_e": 0.27}, "Ir_atom_farthest_off_a_site": {"height_A": 0.25, "neighbours_A": {"Ir": [2.39, 2.55, 2.55, 2.57, 2.58, 2.72, 2.76, 2.78], "Cu": [2.45]}, "next_atom_beyond_those_A": 3.38, "Voronoi_volume_A3": 14.9, "from_the_nearest_Ir_site_A": 1.82}, "Cu_to_that_A": 2.45, "host_atoms_well_off_their_sites": 2, "over_the_lowest_form_eV": {"r²SCAN": 2.35}}], "lowest_form_over_the_lowest_state_of_Cu_here_eV": {"r²SCAN": 0.96, "PBEsol": 0.9, "RPBE": 0.97}, "main_hops": [{"hop": 1, "between_forms": ["A", "B"], "atoms_that_move_A": [["Cu", 2.33], ["Ir", 2.1]], "Cu_at_the_top": {"height_A": 0.3, "neighbours_A": {"Ir": [2.33, 2.42, 2.43, 2.45]}, "next_atom_beyond_those_A": 2.73, "Voronoi_volume_A3": 15.1, "Bader_charge_e": 0.37}, "top_over_its_two_ends_eV": {"r²SCAN": [1.77, 0.7]}, "top_over_the_lowest_form_eV": {"r²SCAN": 1.77}}, {"hop": 2, "between_forms": ["one that isn't listed", "D"], "atoms_that_move_A": [["Ir", 2.17]], "Ir_at_the_top": {"height_A": 0.67, "neighbours_A": {"Ir": [2.38, 2.42, 2.49, 2.61, 2.62, 2.64, 2.88], "Cu": [2.4]}, "next_atom_beyond_those_A": 3.23, "Voronoi_volume_A3": 14.7, "Bader_charge_e": -0.05}, "top_over_the_lowest_form_eV": {"r²SCAN": 2.52}}, {"hop": 3, "between_forms": ["B", "D"], "atoms_that_move_A": [["Ir", 1.74]], "Ir_at_the_top": {"height_A": 0.1, "neighbours_A": {"Ir": [2.39, 2.48, 2.54, 2.56, 2.74, 2.78, 2.98], "Cu": [2.51]}, "next_atom_beyond_those_A": 3.07, "Voronoi_volume_A3": 15.4, "Bader_charge_e": -0.04}, "top_over_its_two_ends_eV": {"r²SCAN": [1.48, 0.2]}, "top_over_the_lowest_form_eV": {"r²SCAN": 2.55}}, {"hop": 4, "between_forms": ["A", "C"], "atoms_that_move_A": [["Cu", 2.59], ["Ir", 2.52]], "Cu_at_the_top": {"height_A": 0.14, "neighbours_A": {"Ir": [2.24, 2.32, 2.36, 2.44, 2.56, 2.57]}, "next_atom_beyond_those_A": 3.03, "Voronoi_volume_A3": 14.2, "Bader_charge_e": 0.26}, "top_over_its_two_ends_eV": {"r²SCAN": [2.91, 1.54]}, "top_over_the_lowest_form_eV": {"r²SCAN": 2.91}}], "lowest_route_along_[-111]": {"hops_in_a_repeat": 8, "repeat_A": {"[-111]": 6.66, "[1-45]": 0.0}, "highest_hop": 3, "migration_barrier_eV": {"r²SCAN": 2.55, "PBEsol": 2.64, "RPBE": 2.25}}, "lowest_route_along_[1-45]": {"hops_in_a_repeat": 4, "repeat_A": {"[-111]": 2.22, "[1-45]": 4.15}, "highest_hop": 4, "migration_barrier_eV": {"r²SCAN": 2.91, "PBEsol": 3.15, "RPBE": 2.67}}}], "result": {"in the perfect crystal": {"carried_in_r²SCAN_by": "Cu in place of Ir, with one Ir vacancy", "activation_energy_eV": {"r²SCAN": 4.02, "PBEsol": 4.36, "RPBE": 3.81}}, "along [-111]": {"carried_in_r²SCAN_by": "Cu in place of Ir, with one Ir vacancy", "activation_energy_eV": {"r²SCAN": 2.62, "PBEsol": 2.64, "RPBE": 2.41}}, "along [1-45]": {"carried_in_r²SCAN_by": "Cu in place of Ir, with one Ir vacancy", "activation_energy_eV": {"r²SCAN": 2.7, "PBEsol": 2.71, "RPBE": 2.47}}, "segregation_energy_eV_negative_if_bound": {"r²SCAN": -0.16, "PBEsol": -0.16, "RPBE": -0.15}, "easiest_top_over_the_lowest_state_in_the_perfect_crystal_eV": {"r²SCAN": 2.46, "PBEsol": 2.48, "RPBE": 2.26}, "easiest_direction_less_the_perfect_crystal_eV": {"r²SCAN": -1.39, "PBEsol": -1.72, "RPBE": -1.4}, "agreement": "The methods agree on the sign. In r²SCAN, PBEsol and RPBE the activation energy is lower along the boundary. They span 0.33 eV, or 19% of the largest.", "with_the_segregation_energy_counted": {"about": "That difference plus the segregation energy is the change in the activation energy of the flux of Cu, while it's dilute and in equilibrium with the perfect crystal. A strongly bound one soon fills its sites, and then gains less.", "easiest_direction_less_the_perfect_crystal_eV": {"r²SCAN": -1.56, "PBEsol": -1.88, "RPBE": -1.55}, "agreement": "The methods agree on the sign. In r²SCAN, PBEsol and RPBE that flux has a lower activation energy along the boundary. They span 0.33 eV, or 18% of the largest."}, "log10_rates": {"about": "The common logarithm of (kT/h) exp(−E/kT), per second, with that activation energy as E. The prefactor is assumed, and entropies and correlation are left out, so it may be off by a few powers of ten.", "at_100_C": {"easiest direction": {"r²SCAN": -22.5, "PBEsol": -22.8, "RPBE": -19.7, "spread": 3.1}, "perfect crystal": {"r²SCAN": -41.4, "PBEsol": -46.0, "RPBE": -38.6, "spread": 7.4}}, "at_400_C": {"easiest direction": {"r²SCAN": -6.5, "PBEsol": -6.6, "RPBE": -4.9, "spread": 1.7}, "perfect crystal": {"r²SCAN": -17.0, "PBEsol": -19.5, "RPBE": -15.4, "spread": 4.1}}}}, "structures": {"of": "Cu in place of Ir, with one Ir vacancy, at the boundary, relaxed in r²SCAN", "cell_A": [[8.8796, -4.1531, 0.0], [2.2199, 8.3061, 0.0], [0.0, 0.0, 25.2326]], "boundary_at_z_A": 12.62, "symbols": "Ir Ir Ir Ir Ir Ir Ir Ir Ir Ir Ir Ir Ir Ir Ir Ir Ir Ir Ir Ir Ir Ir Ir Ir Ir Ir Ir Ir Ir Ir Ir Ir Ir Ir Ir Ir Ir Ir Ir Ir Ir Ir Ir Ir Ir Ir Ir Ir Ir Ir Ir Ir Ir Ir Ir Ir Ir Ir Ir Ir Ir Ir Ir Ir Ir Ir Ir Ir Ir Ir Ir Ir Ir Ir Ir Ir Ir Ir Ir Ir Ir Ir Ir Ir Ir Ir Ir Ir Ir Ir Ir Ir Ir Ir Ir Ir Ir Ir Ir Ir Ir Ir Ir Ir Ir Ir Ir Ir Ir Ir Ir Ir Ir Ir Ir Ir Ir Ir Ir Ir Ir Ir Ir Ir Ir Ir Ir Ir Ir Ir Ir Ir Ir Ir Ir Ir Ir Ir Ir Ir Ir Ir Cu", "lowest_form_A": [[1.6, 5.79, 0.54], [1.78, 3.28, 0.89], [-0.57, 4.53, 1.4], [-0.59, 1.93, 1.96], [0.52, 6.08, 23.27], [2.76, 4.53, 23.83], [-1.55, 3.28, 24.35], [0.5, 1.64, 24.7], [8.26, 5.79, 0.54], [8.44, 3.28, 0.89], [6.08, 4.53, 1.4], [6.07, 1.93, 1.96], [7.18, 6.08, 23.27], [9.41, 4.53, 23.83], [5.11, 3.28, 24.35], [7.15, 1.64, 24.7], [6.04, 9.94, 0.54], [6.22, 7.43, 0.89], [3.86, 8.68, 1.4], [3.85, 6.08, 1.96], [4.96, 10.23, 23.27], [7.19, 8.68, 23.83], [2.89, 7.43, 24.35], [4.93, 5.79, 24.7], [1.67, 7.57, 2.48], [1.66, 4.89, 2.98], [1.65, 2.23, 3.49], [-0.56, 3.72, 4.01], [3.88, 5.21, 4.52], [1.66, 6.68, 5.05], [1.66, 4.01, 5.56], [-0.57, 5.5, 6.05], [-0.56, 2.85, 6.59], [3.88, 4.35, 7.09], [1.65, 5.82, 7.6], [1.66, 3.16, 8.14], [-0.59, 4.63, 8.62], [-0.54, 1.97, 9.17], [1.68, 7.58, 9.71], [1.6, 4.94, 10.14], [1.71, 2.28, 10.67], [-0.57, 3.82, 11.2], [0.58, 2.47, 13.07], [0.57, 5.13, 13.33], [2.76, 3.67, 14.06], [2.8, 6.32, 14.53], [0.57, 0.7, 15.03], [0.55, 3.39, 15.53], [0.58, 6.05, 16.03], [2.77, 4.57, 16.59], [-1.66, 3.09, 17.09], [0.56, 1.62, 17.61], [0.55, 4.28, 18.14], [2.79, 2.81, 18.63], [2.77, 5.46, 19.18], [-1.66, 3.97, 19.66], [0.56, 2.5, 20.17], [0.56, 5.18, 20.71], [2.78, 3.69, 21.22], [2.77, 6.36, 21.75], [0.55, 0.73, 22.24], [0.56, 3.4, 22.74], [8.32, 7.57, 2.48], [8.32, 4.89, 2.98], [8.31, 2.23, 3.48], [6.1, 3.72, 4.01], [10.54, 5.2, 4.54], [8.32, 6.69, 5.06], [8.32, 4.01, 5.57], [6.09, 5.51, 6.06], [6.1, 2.85, 6.6], [10.53, 4.33, 7.11], [8.31, 5.81, 7.6], [8.31, 3.13, 8.14], [6.09, 4.62, 8.66], [6.09, 1.96, 9.2], [8.34, 7.6, 9.66], [8.36, 4.9, 10.17], [8.36, 2.26, 10.72], [6.1, 3.83, 11.24], [10.34, 4.76, 11.89], [8.42, 6.65, 12.08], [7.3, 2.51, 13.12], [7.12, 5.02, 13.52], [9.5, 3.67, 13.95], [9.47, 6.34, 14.54], [7.24, 0.71, 15.03], [7.23, 3.38, 15.58], [7.22, 6.05, 16.07], [9.44, 4.56, 16.57], [5.0, 3.09, 17.1], [7.22, 1.61, 17.63], [7.22, 4.29, 18.14], [9.45, 2.8, 18.62], [9.43, 5.46, 19.17], [5.0, 3.98, 19.66], [7.22, 2.5, 20.17], [7.22, 5.18, 20.71], [9.44, 3.7, 21.22], [9.43, 6.36, 21.75], [7.21, 0.72, 22.25], [7.22, 3.4, 22.75], [6.1, 11.72, 2.49], [6.09, 9.05, 2.98], [6.09, 6.38, 3.49], [3.88, 7.87, 4.02], [8.32, 9.36, 4.52], [6.1, 10.84, 5.06], [6.1, 8.18, 5.58], [3.87, 9.67, 6.07], [3.88, 7.01, 6.61], [8.31, 8.49, 7.09], [6.1, 9.98, 7.62], [6.1, 7.3, 8.14], [3.86, 8.78, 8.66], [3.87, 6.12, 9.2], [6.09, 11.81, 9.7], [6.06, 9.09, 10.19], [6.14, 6.4, 10.67], [3.86, 7.93, 11.23], [8.14, 9.16, 11.8], [6.17, 10.96, 12.09], [5.06, 6.6, 13.08], [4.88, 9.14, 13.43], [7.23, 7.88, 14.02], [7.25, 10.5, 14.53], [4.99, 4.86, 15.05], [5.0, 7.54, 15.55], [5.01, 10.2, 16.07], [7.23, 8.72, 16.58], [2.78, 7.24, 17.09], [4.99, 5.77, 17.64], [5.0, 8.44, 18.13], [7.23, 6.96, 18.63], [7.21, 9.61, 19.18], [2.78, 8.13, 19.65], [5.0, 6.65, 20.18], [5.0, 9.33, 20.71], [7.22, 7.85, 21.22], [7.21, 10.51, 21.75], [4.99, 4.88, 22.25], [5.0, 7.56, 22.75], [3.13, 5.33, 12.05]], "top_of_the_easiest_route_A": [[1.6, 5.79, 0.54], [1.78, 3.28, 0.89], [-0.57, 4.53, 1.4], [-0.59, 1.93, 1.96], [0.52, 6.08, 23.27], [2.76, 4.53, 23.83], [-1.55, 3.28, 24.35], [0.5, 1.64, 24.7], [8.26, 5.79, 0.54], [8.44, 3.28, 0.89], [6.08, 4.53, 1.4], [6.07, 1.93, 1.96], [7.18, 6.08, 23.27], [9.41, 4.53, 23.83], [5.11, 3.28, 24.35], [7.15, 1.64, 24.7], [6.04, 9.94, 0.54], [6.22, 7.43, 0.89], [3.86, 8.68, 1.4], [3.85, 6.08, 1.96], [4.96, 10.23, 23.27], [7.19, 8.68, 23.83], [2.89, 7.43, 24.35], [4.93, 5.79, 24.7], [1.66, 7.55, 2.49], [1.64, 4.87, 2.99], [1.64, 2.2, 3.49], [-0.57, 3.69, 4.01], [3.86, 5.18, 4.53], [1.64, 6.65, 5.07], [1.64, 3.97, 5.59], [-0.6, 5.46, 6.04], [-0.58, 2.79, 6.6], [3.85, 4.28, 7.1], [1.62, 5.76, 7.63], [1.62, 3.08, 8.17], [-0.62, 4.57, 8.59], [-0.59, 1.87, 9.14], [1.6, 7.53, 9.73], [1.57, 4.82, 10.25], [1.6, 2.19, 10.83], [3.74, 5.02, 11.75], [1.58, 6.54, 12.21], [0.54, 3.68, 12.98], [2.83, 3.8, 14.04], [2.84, 6.4, 14.57], [0.58, 0.79, 15.08], [0.62, 3.48, 15.55], [0.61, 6.13, 16.09], [2.81, 4.63, 16.59], [-1.61, 3.15, 17.09], [0.59, 1.67, 17.64], [0.58, 4.34, 18.14], [2.81, 2.86, 18.64], [2.8, 5.52, 19.16], [-1.63, 4.01, 19.66], [0.58, 2.54, 20.18], [0.58, 5.21, 20.71], [2.8, 3.72, 21.22], [2.78, 6.38, 21.75], [0.56, 0.74, 22.25], [0.57, 3.42, 22.75], [8.32, 7.55, 2.49], [8.3, 4.87, 2.98], [8.3, 2.2, 3.49], [6.09, 3.7, 4.01], [10.52, 5.17, 4.52], [8.3, 6.64, 5.06], [8.3, 3.97, 5.56], [6.06, 5.45, 6.06], [6.07, 2.8, 6.6], [10.5, 4.27, 7.11], [8.28, 5.76, 7.6], [8.28, 3.08, 8.13], [6.07, 4.56, 8.67], [6.05, 1.89, 9.16], [8.23, 7.53, 9.63], [8.32, 4.86, 10.21], [8.28, 2.17, 10.67], [6.11, 3.71, 11.25], [10.45, 5.1, 11.9], [8.38, 6.69, 12.09], [7.46, 2.47, 13.14], [7.1, 4.97, 13.44], [9.49, 3.83, 14.08], [9.61, 6.47, 14.45], [7.31, 0.75, 15.04], [7.29, 3.44, 15.57], [7.29, 6.13, 16.03], [9.47, 4.65, 16.6], [5.04, 3.14, 17.1], [7.25, 1.66, 17.63], [7.24, 4.34, 18.15], [9.47, 2.86, 18.64], [9.46, 5.51, 19.19], [5.02, 4.02, 19.66], [7.24, 2.54, 20.17], [7.24, 5.21, 20.71], [9.45, 3.72, 21.22], [9.44, 6.38, 21.76], [7.22, 0.74, 22.25], [7.23, 3.42, 22.75], [6.1, 11.71, 2.49], [6.08, 9.03, 2.98], [6.08, 6.36, 3.49], [3.87, 7.85, 4.01], [8.29, 9.33, 4.52], [6.08, 10.8, 5.07], [6.07, 8.12, 5.57], [3.84, 9.61, 6.07], [3.85, 6.95, 6.61], [8.28, 8.44, 7.08], [6.05, 9.91, 7.61], [6.03, 7.23, 8.13], [3.83, 8.72, 8.67], [3.82, 6.04, 9.18], [6.06, 11.69, 9.68], [6.02, 9.01, 10.2], [6.09, 6.34, 10.69], [3.79, 7.84, 11.24], [8.21, 9.21, 11.73], [6.16, 10.81, 12.13], [5.08, 6.67, 13.14], [4.72, 9.17, 13.37], [7.24, 8.0, 13.99], [7.34, 10.59, 14.54], [5.03, 4.93, 15.08], [5.05, 7.64, 15.55], [5.05, 10.28, 16.03], [7.27, 8.78, 16.57], [2.82, 7.32, 17.09], [5.04, 5.83, 17.63], [5.04, 8.5, 18.13], [7.26, 7.0, 18.63], [7.24, 9.66, 19.18], [2.81, 8.18, 19.66], [5.03, 6.69, 20.17], [5.01, 9.36, 20.71], [7.24, 7.88, 21.22], [7.22, 10.54, 21.75], [5.0, 4.9, 22.25], [5.01, 7.57, 22.75], [-0.71, 3.68, 10.96]]}, "run_times": ["search for forms and paths on the learned potential PET-MAD, 28 runs (107 to 145 atoms): 2 to 1,993 s each on 8 vCPUs (AMD EPYC, Intel Xeon).", "search for forms and paths on the learned potential PET-MAD, 2 runs (143 to 145 atoms): 5,209 to 8,890 s each on 16 vCPUs (AMD EPYC, Intel Xeon).", "force constants on the learned potential PET-MAD, from which DFT's optimiser starts, 32 runs (143 to 145 atoms): 36 to 184 s each on 8 vCPUs (AMD EPYC, Intel Xeon).", "r²SCAN relaxations of forms, paths and saddles in the DFT code, 39 runs (143 to 145 atoms): 19 to 217 s each on one H100.", "r²SCAN single point, with a search for lower electronic states, in the DFT code, 24 runs (143 to 145 atoms): 59 to 73 s each on one H100.", "PBEsol stresses of the perfect crystal, for its lattice, in the DFT code (1 atoms): 5 s on 16 vCPUs (AMD EPYC).", "PBEsol single point, with a search for lower electronic states, in the DFT code, 12 runs (143 to 145 atoms): 24 to 48 s each on one H100.", "RPBE stresses of the perfect crystal, for its lattice, in the DFT code (1 atoms): 5 s on 16 vCPUs (AMD EPYC).", "RPBE single point, with a search for lower electronic states, in the DFT code, 12 runs (143 to 145 atoms): 26 to 40 s each on one H100.", "r²SCAN single point, with a search for lower electronic states, in the DFT code, 2 runs (108 to 144 atoms): 49 to 57 s each on one H200.", "r²SCAN relaxations of forms, paths and saddles in the DFT code, 5 runs (107 to 108 atoms): 470 to 850 s each on 8 vCPUs (AMD EPYC 9755).", "r²SCAN single point, with a search for lower electronic states, in the DFT code, 5 runs (107 to 108 atoms): 399 to 514 s each on 16 vCPUs (AMD EPYC).", "PBEsol single point, with a search for lower electronic states, in the DFT code, 4 runs (107 to 108 atoms): 206 to 289 s each on 8 vCPUs (AMD EPYC, AMD EPYC 9755).", "RPBE single point, with a search for lower electronic states, in the DFT code, 4 runs (107 to 108 atoms): 249 to 327 s each on 8 vCPUs (AMD EPYC)."]}